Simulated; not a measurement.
{"formula": "Ra2PoO", "space_group": "P4/nmm", "property": "band gap", "method": {"name": "HSE06, without phonons or spin–orbit coupling, but for the values that name the coupling", "program": "dft", "known_error": "We have no test against measurement on compounds of Po or At, and in our tests on 56 of Tl, Pb or Bi, HSE06 without spin–orbit coupling missed the measured gap by 0.5 eV on average, and was usually too wide."}, "notes": ["The change that spin–orbit coupling makes to the gap is from HSE06 made self-consistent with it.", "In our tests on 16 gaps under 4 eV, HSE06 with the coupling was 0.2 eV narrower than measured on average, and it can be 1 eV narrower in an ionic crystal.", "The remaining notes are on the crystal's structure and ground state.", "Nearly all the compounds of Po and Ra from which the hull is built are copies of like elements' compounds, so a missing competing phase is likelier than usual."], "values": {"band_gap_eV": 2.46, "gap_type": "direct", "valence_top_at": "Γ", "conduction_bottom_at": "Γ", "least_direct_gap_eV": 2.46, "band_gap_with_spin_orbit_eV": 1.72, "least_direct_gap_with_spin_orbit_eV": 1.72}, "structure": {"origin_choice": 2, "cell": {"a": 5.239, "c": 10.386}, "sites": [["Ra", "2a", 0.75, 0.25, 0], ["Ra", "2c", 0.25, 0.25, 0.3315], ["Po", "2c", 0.25, 0.25, 0.704], ["O", "2c", 0.25, 0.25, 0.0891]], "relaxed_in": "r²SCAN+rVV10", "starting_structure": "a guess, made by putting other elements into another crystal's structure, with its cell estimated from like compounds, by learned potentials and a fit to DFT's volumes"}, "ground_state": {"method": "r²SCAN+rVV10", "program": "dft", "energy_above_hull_meV_per_atom": 0, "band_gap_eV": 2.1, "band_gap_with_spin_orbit_eV": 1.52, "magnetic_order": "none"}, "run_times": {"this_property": ["HSE06 single point with band energies (8 atoms, 75 k-points, bands at 3 k-points): 34 s on 32 vCPUs (Intel Xeon).", "HSE06 single point with band energies (8 atoms, 18 k-points, bands at 1 k-point): 18 s on 16 vCPUs (Intel Xeon).", "HSE06+SOC single point with band energies (8 atoms, 18 k-points, bands at 1 k-point): 10 min on 32 vCPUs (Intel Xeon).", "Together these used 5.9 vCPU-hours."]}}